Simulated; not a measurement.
{"material": "Ia-3 Mg₃P₂(100) on R-3m KNdS₂(10-14)", "family": "junctions of semiconductors and insulators", "design": {"substrate": "KNdS2", "film": "Mg3P2", "fit": 1}, "method": "One abrupt interface between two stoichiometric slabs in vacuum, at 0 K, with the film strained to the substrate. Indices are on the axes of each space group's standard setting. Each crystal was relaxed beforehand in r²SCAN+rVV10 in VASP. The learned potential PET-MAD ranked its faces and endings, and with D3 chose the arrangement, and but for magnetic metals and some other magnets set the film's thinning and inner displacements and each slab's far face, which DFT holds as they are. r²SCAN+rVV10 in our DFT code (PAW, 480 eV, dipole correction) relaxed up to 6 Å on each side of the interface, and the same atoms of each slab alone, for up to three pairs of endings. The values are those of the pair with the highest work of separation less the cost of its two cuts, which is the potential's less what the bare slabs gain in DFT. Band edges are those of the unstrained bulk crystals in HSE06, plus any spin–orbit shift from r²SCAN in VASP, lined up by the atoms' potentials in each slab's middle, and followed to the interface along any field there.", "check_against_measurements": {"summary": "The valence offsets were compared with published measurements on 103 pairs, whatever face was measured, and the conduction offsets on 40, many of them derived from measured gaps. They were 0.91 and 0.93 eV off (root mean square). Half of the valence offsets were within 0.38 eV, but 19 missed by over 1 eV, and the worst by 3.9 eV. Sorted afterwards, those with a face that is said to be made neutral by a partly filled plane, or with a warning of a field, did no better than predicting no change, and those with a gap of over 6 eV were about 1.2 eV off. The work and the dipole are unchecked. About a fifth of the library was added after this comparison: most of its magnets, ordered alloys and semimetals, every crystal of over 24 atoms, and those with Pr, Nd or a noble gas.", "properties": {"valence offset": {"bar": "missed, with a mean error in a change of 0.92 eV, against a bar of 0.35 and 1.76 for predicting no change", "least_change_taken_as_resolved": "0.95 eV"}, "conduction offset": {"bar": "missed, with a mean error in a change of 0.70 eV, against a bar of 0.35 and 1.42 for predicting no change", "least_change_taken_as_resolved": "0.95 eV"}}}, "warnings": ["The 4f electrons of Nd are held in the core, as for a trivalent atom, by pslibrary's PAW files with an added f projector that was set by agreement with VASP.", "In real KNdS₂, 4f levels can lie inside this gap, which may then be narrower, and neither code has them.", "Only those faces of Mg₃P₂ that have small cells were tried, so it may have one of lower energy.", "Nothing tests how far the two crystals would react in time, or whether this interface could be grown. Other faces, endings or oxygen contents can give very different values."], "caution": "Some of these results are doubtful; see the notes after them.", "substrate": {"formula": "KNdS2", "space_group": "R-3m", "lattice_lengths_A": [4.172, 4.172, 21.868], "face": "(10-14)", "cells_in_the_ending": 1, "outer_planes_before_relaxing": "KNdS, S at 0.3 Å", "on_the_relaxed_bare_face": "each element's outermost atom lies at a depth of 0.0 Å for K, 0.0 Å for S and 0.3 Å for Nd", "hse06_gap_eV": 3.07, "r2scan_rvv10_gap_without_spin_orbit_coupling_eV": 2.53, "spin_orbit_coupling_included": true, "bare_ionisation_energy_eV": 5.39, "bare_electron_affinity_eV": 2.31}, "film": {"formula": "Mg3P2", "space_group": "Ia-3", "lattice_lengths_A": [11.969, 11.969, 11.969], "face": "(100)", "cells_in_the_ending": 1, "outer_planes_before_relaxing": "Mg₂, P₄ at 1.6 Å, Mg₆ at 2.8 Å (the cut goes through a plane of Mg₈, and leaves it partly filled, with Mg₂)", "on_the_relaxed_bare_face": "each element's outermost atom lies at a depth of 0.0 Å for Mg and 0.9 Å for P", "note": "The lattice lengths are the unstrained crystal's, and the bare levels the strained film's.", "hse06_gap_eV": 2.23, "r2scan_rvv10_gap_without_spin_orbit_coupling_eV": 1.91, "spin_orbit_coupling_included": false, "bare_ionisation_energy_eV": 4.56, "bare_electron_affinity_eV": 2.33}, "fit": "1 cell of Mg₃P₂(100) on 4 of KNdS₂(10-14), with [010] along [4-40-1], in 145.8 Å² and 256 atoms; the film is strained by +3.2% and −1.4% in the plane and −0.7% along its normal", "values": {"valence_offset_eV": 0.77, "conduction_offset_eV": -0.07, "work_of_separation_J_per_m2": 0.59, "shortest_distance_across_A": 2.31, "interface_dipole_eV": -0.06, "alignment": "between types I and II, as the two conduction edges are nearly level"}, "standard_errors": {"valence_offset_eV": 0.23, "conduction_offset_eV": 0.23, "interface_dipole_eV": 0.38, "shortest_distance_across_A": 0.04}, "definitions": {"valence_offset_eV": "The film's valence edge less the substrate's.", "conduction_offset_eV": "The film's conduction edge less the substrate's.", "work_of_separation_J_per_m2": "The energy to part the interface into two relaxed slabs, with the film still strained.", "shortest_distance_across_A": "The shortest distance between an atom of the substrate and one of the film.", "interface_dipole_eV": "How far joining raises the film's levels against the substrate's, from where a common vacuum level puts them.", "standard_errors": "Rough allowances for tied endings, a field in a slab, charge in r²SCAN's bands or a semimetal's gap on the k-mesh. They aren't statistical, and leave out the method's own error."}, "search": ["the learned potential PET-MAD, with D3's dispersion, relaxed 30 placings of 2 pairs of endings, and has a work of separation of 0.63 J/m² for this one", "KNdS₂ ends, before relaxing and in one cell of its face, in KNdS, S at 0.3 Å", "Mg₃P₂ ends, before relaxing and in one cell of its face, in Mg₂, P₄ at 1.6 Å, Mg₆ at 2.8 Å (the cut goes through a plane of Mg₈, and leaves it partly filled, with Mg₂)", "the potential has no spin, and was given La in place of Nd"], "other_endings": ["in the same DFT with Mg₃P₂ ending in Mg, P₄ at 1.6 Å, Mg₇ at 2.8 Å (the cut goes through a plane of Mg₈, and leaves it partly filled, with Mg), which ranks 0.01 J/m² behind: valence offset +0.31 eV, conduction offset −0.54 eV, dipole +0.71 eV and work of separation 0.60 J/m², with a bare ionisation energy of 5.79 eV for Mg₃P₂ and Mg–S nearest across (its joined cell's furthest atom, of S, moved 1.36 Å; less sure, for a rearranged joined cell and a rearranged bare slab)", "another pair of endings ties with the first, in this ranking or in the potential's alone, so its values could have come first"], "bonding": "shortest distance across 2.31 Å (Mg–S, the film's atom first); contacts within 1.17 times their covalent radii and 0.7 Å of both atoms' shortest: Mg–S 1.4 per nm² at 2.31–2.33 Å, P–Nd 1.4 per nm² at 3.15–3.37 Å, P–K 0.7 per nm² at 3.26 Å", "structure": {"cell_A": [[8.344, 8.737, 0.0], [-8.344, 8.737, 0.0], [0.0, 0.0, 57.6]], "symbols": "S K Nd S S K Nd S S K Nd S S K Nd S S K Nd S S K Nd S S K Nd S S K Nd S S K Nd S S K Nd S S K Nd S S K Nd S S K Nd S S K Nd S S K Nd S S K Nd S S K Nd S S K Nd S S K Nd S S K Nd S S K Nd S S K Nd S S K Nd S S K Nd S Mg Mg P P P P Mg Mg Mg Mg Mg Mg Mg Mg Mg Mg P P P P P P P P Mg Mg Mg Mg Mg Mg Mg Mg Mg Mg Mg Mg P P P P P P P P Mg Mg Mg Mg Mg Mg Mg Mg Mg Mg Mg Mg P P P P P P P P Mg Mg Mg Mg Mg Mg Mg Mg Mg Mg Mg Mg P P P P P P P P Mg Mg Mg Mg Mg Mg Mg Mg Mg Mg Mg Mg P P P P P P P P Mg Mg Mg Mg Mg Mg Mg Mg Mg Mg Mg Mg P P P P P P P P Mg Mg Mg Mg Mg Mg Mg Mg Mg Mg Mg Mg P P P P P P P P Mg Mg Mg Mg Mg Mg Mg Mg Mg Mg P P P P Mg Mg", "substrate_atoms": 96, "positions_from_the_learned_potential_A": [[-4.17, 9.79, 7.14], [6.26, 7.38, 7.2], [-2.09, 11.63, 7.4], [4.17, 4.92, 7.44], [-2.09, 11.8, 10.21], [-4.17, 9.41, 10.32], [4.17, 5.09, 10.31], [6.25, 7.04, 10.47], [4.17, 5.18, 13.24], [-2.09, 11.5, 13.4], [6.26, 7.13, 13.4], [-4.17, 9.08, 13.56], [6.26, 7.17, 16.26], [4.17, 4.75, 16.41], [-4.17, 9.12, 16.41], [-2.09, 11.07, 16.57], [-4.19, 9.18, 19.34], [6.26, 6.77, 19.32], [-2.08, 11.12, 19.51], [4.17, 4.42, 19.69], [-2.09, 11.23, 22.33], [-4.05, 8.85, 23.11], [4.21, 4.46, 22.54], [6.25, 6.56, 22.28], [0.0, 1.05, 7.14], [2.09, 7.38, 7.2], [2.09, 2.89, 7.4], [0.0, 4.92, 7.44], [2.09, 3.07, 10.21], [-0.0, 0.68, 10.32], [-0.0, 5.09, 10.31], [2.08, 7.04, 10.47], [0.0, 5.18, 13.24], [2.09, 2.76, 13.4], [2.09, 7.13, 13.4], [0.0, 0.34, 13.56], [2.09, 7.17, 16.26], [0.0, 4.75, 16.41], [0.0, 0.38, 16.41], [2.09, 2.33, 16.57], [-0.01, 0.46, 19.31], [2.09, 6.81, 19.57], [2.09, 2.43, 19.54], [0.01, 4.41, 19.69], [2.09, 2.56, 22.46], [-8.16, 8.81, 22.4], [0.02, 4.68, 22.66], [2.2, 6.38, 22.95], [0.0, 9.79, 7.14], [-6.25, 7.38, 7.2], [2.09, 11.63, 7.4], [0.0, 13.66, 7.44], [2.09, 11.8, 10.21], [-0.0, 9.41, 10.32], [-0.0, 13.82, 10.31], [-6.26, 7.04, 10.47], [-0.0, 13.92, 13.24], [2.09, 11.5, 13.4], [-6.26, 7.13, 13.4], [0.0, 9.08, 13.56], [-6.26, 7.17, 16.26], [-0.0, 13.49, 16.41], [-0.0, 9.12, 16.41], [2.09, 11.07, 16.57], [0.03, 9.17, 19.34], [-6.27, 6.81, 19.54], [2.06, 11.16, 19.51], [0.0, 13.14, 19.68], [2.12, 11.3, 22.42], [-0.03, 8.84, 22.99], [-0.01, 13.18, 22.6], [2.03, 15.13, 22.84], [4.17, 9.79, 7.14], [-2.08, 7.38, 7.2], [-2.09, 2.89, 7.4], [-4.17, 4.92, 7.44], [-2.09, 3.07, 10.21], [4.17, 9.41, 10.32], [-4.17, 5.09, 10.31], [-2.09, 7.04, 10.47], [-4.17, 5.18, 13.24], [-2.09, 2.76, 13.4], [-2.09, 7.13, 13.4], [4.17, 9.08, 13.56], [-2.09, 7.17, 16.26], [-4.17, 4.75, 16.41], [4.17, 9.12, 16.41], [-2.09, 2.33, 16.57], [4.18, 9.2, 19.31], [-2.07, 6.83, 19.45], [-2.07, 2.45, 19.44], [-4.18, 4.43, 19.64], [-2.14, 2.45, 22.31], [4.05, 8.83, 22.43], [-4.19, 4.66, 22.46], [-2.11, 6.45, 22.49], [-5.37, 6.69, 50.46], [2.69, 10.93, 50.46], [2.47, 8.86, 49.46], [-5.14, 8.76, 49.46], [2.83, 13.18, 49.67], [2.85, 4.45, 49.06], [1.01, 13.13, 47.88], [-5.74, 10.87, 48.27], [3.09, 6.75, 48.27], [-3.68, 4.49, 47.88], [-3.23, 8.72, 47.93], [0.57, 8.89, 47.92], [1.08, 4.51, 47.34], [-5.73, 7.31, 47.43], [-3.72, 13.11, 47.34], [3.08, 10.32, 47.43], [4.89, 6.7, 46.45], [0.81, 2.18, 46.45], [-3.42, 6.62, 46.5], [0.77, 11.0, 46.5], [5.06, 11.29, 46.41], [-3.52, 10.73, 46.47], [0.63, 15.07, 46.41], [0.88, 6.89, 46.47], [-7.59, 8.69, 45.23], [-1.21, 6.57, 45.17], [4.94, 8.93, 45.23], [-1.44, 11.04, 45.17], [-3.68, 4.52, 44.84], [1.03, 13.11, 44.84], [2.95, 6.39, 44.91], [-5.59, 11.23, 44.92], [0.95, 8.91, 44.8], [-1.16, 2.49, 44.95], [-1.49, 15.13, 44.94], [-3.6, 8.7, 44.8], [-1.32, 8.81, 43.72], [7.02, 8.81, 43.78], [-5.68, 9.03, 43.46], [-1.14, 12.96, 43.48], [3.03, 8.59, 43.46], [-1.51, 4.66, 43.47], [2.85, 4.44, 43.22], [2.85, 13.18, 43.16], [0.55, 4.3, 42.1], [2.72, 10.77, 42.16], [-5.37, 6.85, 42.16], [-3.2, 13.32, 42.1], [5.2, 8.71, 42.04], [-7.85, 8.91, 42.04], [-1.39, 6.89, 42.04], [-1.26, 10.72, 42.04], [0.7, 13.32, 41.7], [2.72, 6.67, 41.75], [-3.35, 4.3, 41.69], [-5.37, 10.95, 41.75], [-3.41, 6.63, 40.5], [0.76, 11.0, 40.5], [4.93, 6.62, 40.5], [0.76, 2.26, 40.5], [-3.23, 11.22, 40.47], [4.76, 10.77, 40.53], [0.59, 6.4, 40.47], [0.94, 15.59, 40.53], [0.83, 8.67, 39.3], [-1.19, 15.32, 39.25], [-3.47, 8.95, 39.3], [-1.46, 2.3, 39.24], [-3.68, 13.28, 38.95], [1.03, 4.34, 38.95], [-5.43, 6.35, 38.96], [2.78, 11.26, 38.96], [-7.37, 8.95, 38.9], [-1.2, 11.22, 38.84], [-1.45, 6.4, 38.84], [4.73, 8.67, 38.9], [7.02, 8.81, 37.78], [-1.32, 8.81, 37.84], [2.67, 9.03, 37.52], [-1.14, 4.22, 37.53], [-5.31, 8.59, 37.52], [-1.51, 13.4, 37.53], [2.85, 13.18, 37.28], [2.85, 4.44, 37.22], [0.55, 13.04, 36.15], [-5.63, 10.77, 36.21], [2.98, 6.85, 36.22], [-3.2, 4.58, 36.16], [-3.14, 8.71, 36.1], [0.49, 8.91, 36.1], [-1.39, 15.63, 36.1], [-1.26, 1.99, 36.1], [0.7, 4.58, 35.75], [-5.63, 6.67, 35.81], [-3.35, 13.04, 35.75], [2.98, 10.95, 35.81], [4.93, 6.63, 34.56], [0.76, 2.26, 34.56], [-3.41, 6.62, 34.56], [0.76, 10.99, 34.56], [5.11, 11.22, 34.53], [-3.59, 10.77, 34.59], [0.59, 15.14, 34.53], [0.94, 6.85, 34.59], [-7.52, 8.67, 33.36], [-1.19, 6.58, 33.3], [4.87, 8.95, 33.36], [-1.46, 11.03, 33.3], [-3.68, 4.54, 33.01], [1.03, 13.08, 33.01], [2.91, 6.35, 33.02], [-5.56, 11.26, 33.02], [0.97, 8.95, 32.96], [-1.2, 2.48, 32.9], [-1.45, 15.14, 32.9], [-3.62, 8.67, 32.96], [-1.32, 8.81, 31.84], [7.02, 8.81, 31.89], [-5.68, 9.03, 31.58], [-1.14, 12.96, 31.59], [3.03, 8.59, 31.58], [-1.51, 4.66, 31.59], [2.85, 4.44, 31.33], [2.85, 13.18, 31.28], [0.57, 4.33, 30.25], [2.67, 10.77, 30.13], [-5.34, 6.85, 30.14], [-3.21, 13.3, 30.26], [5.2, 8.75, 30.24], [-7.85, 8.88, 30.22], [-1.42, 6.86, 30.14], [-1.22, 10.76, 30.15], [0.74, 13.3, 29.78], [2.71, 6.68, 29.89], [-3.4, 4.33, 29.8], [-5.35, 10.95, 29.92], [-3.38, 6.59, 28.61], [0.71, 11.03, 28.58], [4.91, 6.61, 28.59], [0.84, 2.27, 28.57], [-3.28, 11.27, 28.59], [4.78, 10.74, 28.69], [0.63, 6.38, 28.55], [0.91, 15.65, 28.67], [0.38, 8.74, 27.67], [-1.12, 15.06, 27.46], [-3.11, 8.89, 27.76], [-1.48, 2.54, 27.54], [-3.51, 13.28, 27.13], [0.85, 4.36, 27.12], [-7.61, 8.87, 27.22], [-1.14, 11.19, 26.83], [-1.64, 6.45, 26.75], [4.95, 8.76, 27.29], [6.98, 8.83, 25.82], [-1.42, 8.84, 25.92], [-1.06, 4.26, 25.6], [-1.63, 13.33, 25.54], [-1.85, 15.53, 24.57], [-1.67, 2.17, 24.58]], "relaxed_positions_A": [[-4.17, 9.79, 7.14], [6.26, 7.38, 7.2], [-2.09, 11.63, 7.4], [4.17, 4.92, 7.44], [-2.09, 11.8, 10.21], [-4.17, 9.41, 10.32], [4.17, 5.09, 10.31], [6.25, 7.04, 10.47], [4.17, 5.18, 13.24], [-2.09, 11.5, 13.4], [6.26, 7.13, 13.4], [-4.17, 9.08, 13.56], [6.26, 7.17, 16.26], [4.17, 4.75, 16.41], [-4.17, 9.12, 16.41], [-2.09, 11.07, 16.57], [-4.2, 9.18, 19.28], [6.25, 6.75, 19.28], [-2.1, 11.08, 19.46], [4.14, 4.34, 19.57], [-2.14, 11.22, 22.25], [-4.04, 8.79, 22.99], [4.15, 4.41, 22.31], [6.21, 6.46, 22.22], [0.0, 1.05, 7.14], [2.09, 7.38, 7.2], [2.09, 2.89, 7.4], [0.0, 4.92, 7.44], [2.09, 3.07, 10.21], [-0.0, 0.68, 10.32], [-0.0, 5.09, 10.31], [2.08, 7.04, 10.47], [0.0, 5.18, 13.24], [2.09, 2.76, 13.4], [2.09, 7.13, 13.4], [0.0, 0.34, 13.56], [2.09, 7.17, 16.26], [0.0, 4.75, 16.41], [0.0, 0.38, 16.41], [2.09, 2.33, 16.57], [-0.03, 0.45, 19.26], [2.04, 6.78, 19.51], [2.06, 2.38, 19.47], [-0.02, 4.33, 19.66], [2.06, 2.51, 22.35], [-8.2, 8.75, 22.34], [-0.01, 4.59, 22.54], [2.14, 6.3, 22.79], [0.0, 9.79, 7.14], [-6.25, 7.38, 7.2], [2.09, 11.63, 7.4], [0.0, 13.66, 7.44], [2.09, 11.8, 10.21], [-0.0, 9.41, 10.32], [-0.0, 13.82, 10.31], [-6.26, 7.04, 10.47], [0.0, 13.92, 13.24], [2.09, 11.5, 13.4], [-6.26, 7.13, 13.4], [0.0, 9.08, 13.56], [-6.26, 7.17, 16.26], [0.0, 13.49, 16.41], [0.0, 9.12, 16.41], [2.09, 11.07, 16.57], [-0.0, 9.17, 19.29], [-6.28, 6.78, 19.48], [2.04, 11.11, 19.45], [-0.02, 13.06, 19.64], [2.08, 11.25, 22.31], [-0.07, 8.78, 22.88], [-0.02, 13.1, 22.47], [2.01, 15.03, 22.7], [4.17, 9.79, 7.14], [-2.08, 7.38, 7.2], [-2.09, 2.89, 7.4], [-4.17, 4.92, 7.44], [-2.09, 3.07, 10.21], [4.17, 9.41, 10.32], [-4.17, 5.09, 10.31], [-2.09, 7.04, 10.47], [-4.17, 5.18, 13.24], [-2.09, 2.76, 13.4], [-2.09, 7.13, 13.4], [4.17, 9.08, 13.56], [-2.09, 7.17, 16.26], [-4.17, 4.75, 16.41], [4.17, 9.12, 16.41], [-2.09, 2.33, 16.57], [4.16, 9.19, 19.26], [-2.09, 6.79, 19.41], [-2.08, 2.4, 19.38], [-4.2, 4.35, 19.55], [-2.19, 2.42, 22.25], [4.02, 8.78, 22.38], [-4.24, 4.58, 22.28], [-2.15, 6.33, 22.43], [-5.32, 6.66, 50.44], [2.74, 10.9, 50.44], [2.52, 8.83, 49.45], [-5.09, 8.73, 49.44], [2.88, 13.15, 49.65], [2.89, 4.42, 49.04], [1.05, 13.1, 47.86], [-5.69, 10.84, 48.25], [3.13, 6.72, 48.25], [-3.64, 4.46, 47.86], [-3.19, 8.69, 47.91], [0.62, 8.86, 47.9], [1.12, 4.48, 47.32], [-5.69, 7.28, 47.41], [-3.68, 13.08, 47.32], [3.12, 10.29, 47.41], [4.94, 6.67, 46.43], [0.85, 2.15, 46.43], [-3.37, 6.59, 46.48], [0.81, 10.97, 46.48], [5.1, 11.26, 46.39], [-3.48, 10.7, 46.46], [0.68, 15.04, 46.39], [0.92, 6.86, 46.45], [-7.55, 8.66, 45.21], [-1.17, 6.54, 45.15], [4.98, 8.9, 45.21], [-1.39, 11.01, 45.15], [-3.64, 4.49, 44.82], [1.08, 13.08, 44.82], [2.99, 6.36, 44.9], [-5.54, 11.2, 44.9], [1.0, 8.88, 44.78], [-1.11, 2.46, 44.93], [-1.45, 15.1, 44.92], [-3.56, 8.67, 44.78], [-1.28, 8.78, 43.7], [7.07, 8.78, 43.76], [-5.63, 9.0, 43.44], [-1.1, 12.93, 43.46], [3.08, 8.56, 43.44], [-1.46, 4.63, 43.45], [2.89, 4.41, 43.2], [2.89, 13.15, 43.14], [0.6, 4.27, 42.08], [2.76, 10.74, 42.14], [-5.32, 6.82, 42.14], [-3.16, 13.29, 42.08], [5.25, 8.68, 42.02], [-7.81, 8.88, 42.02], [-1.34, 6.86, 42.02], [-1.21, 10.69, 42.02], [0.74, 13.29, 41.68], [2.76, 6.64, 41.73], [-3.3, 4.27, 41.67], [-5.32, 10.92, 41.73], [-3.36, 6.6, 40.48], [0.81, 10.97, 40.48], [4.98, 6.59, 40.48], [0.81, 2.23, 40.48], [-3.19, 11.19, 40.45], [4.8, 10.74, 40.51], [0.63, 6.37, 40.45], [0.98, 15.56, 40.51], [0.87, 8.64, 39.28], [-1.15, 15.29, 39.23], [-3.43, 8.92, 39.28], [-1.41, 2.27, 39.23], [-3.64, 13.25, 38.93], [1.08, 4.31, 38.93], [-5.38, 6.32, 38.94], [2.83, 11.23, 38.94], [-7.33, 8.92, 38.88], [-1.15, 11.19, 38.82], [-1.41, 6.37, 38.82], [4.77, 8.64, 38.88], [7.06, 8.78, 37.76], [-1.28, 8.78, 37.82], [2.71, 9.0, 37.5], [-1.1, 4.19, 37.52], [-5.27, 8.56, 37.5], [-1.46, 13.37, 37.51], [2.89, 13.15, 37.26], [2.89, 4.41, 37.2], [0.6, 13.01, 36.14], [-5.58, 10.74, 36.2], [3.02, 6.82, 36.2], [-3.16, 4.55, 36.14], [-3.09, 8.68, 36.08], [0.54, 8.88, 36.08], [-1.34, 15.6, 36.08], [-1.21, 1.96, 36.08], [0.74, 4.55, 35.74], [-5.58, 6.64, 35.79], [-3.3, 13.01, 35.73], [3.02, 10.92, 35.79], [4.98, 6.6, 34.54], [0.81, 2.23, 34.54], [-3.37, 6.59, 34.54], [0.81, 10.96, 34.54], [5.16, 11.19, 34.51], [-3.54, 10.74, 34.57], [0.63, 15.11, 34.51], [0.98, 6.82, 34.57], [-7.47, 8.64, 33.34], [-1.15, 6.55, 33.29], [4.92, 8.92, 33.34], [-1.41, 11.0, 33.28], [-3.64, 4.51, 32.99], [1.08, 13.05, 32.99], [2.96, 6.32, 33.0], [-5.52, 11.23, 33.0], [1.02, 8.92, 32.94], [-1.15, 2.45, 32.88], [-1.41, 15.11, 32.88], [-3.57, 8.64, 32.94], [-1.28, 8.78, 31.82], [7.07, 8.78, 31.88], [-5.63, 9.0, 31.56], [-1.1, 12.93, 31.57], [3.08, 8.56, 31.56], [-1.46, 4.63, 31.57], [2.89, 4.41, 31.32], [2.89, 13.15, 31.26], [0.6, 4.3, 30.21], [2.73, 10.74, 30.12], [-5.29, 6.82, 30.12], [-3.17, 13.27, 30.22], [5.25, 8.71, 30.21], [-7.81, 8.87, 30.19], [-1.38, 6.84, 30.11], [-1.17, 10.72, 30.12], [0.79, 13.27, 29.75], [2.75, 6.65, 29.86], [-3.35, 4.29, 29.77], [-5.31, 10.92, 29.89], [-3.33, 6.54, 28.55], [0.78, 10.98, 28.55], [4.96, 6.57, 28.53], [0.87, 2.24, 28.53], [-3.23, 11.22, 28.55], [4.85, 10.7, 28.66], [0.67, 6.35, 28.52], [0.96, 15.63, 28.64], [0.43, 8.7, 27.63], [-1.05, 15.05, 27.39], [-3.04, 8.85, 27.69], [-1.43, 2.51, 27.46], [-3.38, 13.22, 27.07], [0.92, 4.33, 27.08], [-7.59, 8.85, 27.18], [-1.07, 11.14, 26.79], [-1.56, 6.39, 26.69], [5.01, 8.72, 27.25], [7.01, 8.78, 25.73], [-1.35, 8.79, 25.87], [-0.96, 4.21, 25.52], [-1.47, 13.3, 25.51], [-1.85, 15.44, 24.5], [-1.67, 2.15, 24.5]], "largest_force_eV_per_A": 0.02}, "notes_on_the_results": {"warnings": ["Mg₃P₂'s bare levels, and so the dipole, are those of its partly filled plane, and may be far from a real surface's. So may the line-up, where the crystals hardly bond."]}, "run_times": ["structure search with the learned potential PET-MAD and D3 (256 atoms): 595 s on 16 vCPUs (Intel Xeon).", "r²SCAN+rVV10 potentials and edges of a bulk crystal in our DFT code, 2 runs (4 to 40 atoms): 8 to 16 s each on 16 vCPUs (Intel Xeon).", "HSE06 band edges of a bulk crystal in our DFT code (4 atoms): 13 s on 16 vCPUs (AMD EPYC).", "HSE06 band edges of a bulk crystal in our DFT code (40 atoms): 53 s on 16 vCPUs (Intel Xeon).", "r²SCAN+rVV10 relaxation of a slab in our DFT code, 5 runs (96 to 256 atoms): 330 to 2,087 s each on 16 vCPUs (Intel Xeon).", "r²SCAN+rVV10 single point of a slab in our DFT code, 5 runs (96 to 256 atoms): 131 to 643 s each on 16 vCPUs (Intel Xeon)."]}